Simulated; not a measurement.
{"series": "Ordered monolayers: R = 12,12,12-trifluorododecyl; bare monoclinic HfO₂(-111); 2.29 molecules per nm²", "what_changes": "the head", "about": "These values are gathered from the members' own records, and the series may have further members that aren't given here. A pair of members is compared in the methods that have both. The methods disagree on it if two put it in opposite orders, each by more than any stated margin, and it's otherwise too close to tell if one is within that margin. Signs are counted likewise. A percentage is null where the mean size is within the margin. Agreement between methods doesn't show that they're right.", "quantities": [{"quantity": "the energy of the equation, per molecule, in eV", "methods_and_checks": ["Plane-wave PAW DFT in VASP 6.6.1, at 0 K with no vibrations. rev-vdW-DF2 relaxed the structures, and r²SCAN+rVV10, optB88-vdW and BEEF-vdW are single points on those. These calculations missed our marks against measured monolayers, as their changes of work function are off by 69 to 87%, mostly too negative, and their energies are unchecked. A second, harder search of 55 random layers found a packing over 0.1 eV lower for 3 of them, by up to 0.3 eV (16%). It moved their changes of work function, which depend strongly on the packing, by about 0.14 eV (12%) on average, and by up to 1.6 eV."], "members": [{"member": "R–COOH → RCOO* + H*", "rev-vdW-DF2": -3.42, "r²SCAN+rVV10": -3.77, "optB88-vdW": -3.93, "BEEF-vdW": -2.88}, {"member": "R–SH → RS* + H*", "rev-vdW-DF2": -2.53, "r²SCAN+rVV10": -2.82, "optB88-vdW": -2.97, "BEEF-vdW": -1.97}], "agreement": {"margin": 0.1, "all methods": {"on_each_member's_sign": {"agree": 2, "disagree": 0}, "on_each_pair's_order": {"agree": 1, "disagree": 0}}, "r²SCAN+rVV10 against rev-vdW-DF2": {"on_each_member's_sign": {"agree": 2, "disagree": 0}, "on_each_pair's_order": {"agree": 1, "disagree": 0}, "mean_difference": -0.32, "mean_absolute_difference_as_percent_of_the_mean_size": 10.8, "mean_absolute_difference_in_changes_between_members_as_percent_of_their_mean_size": 6.7}, "optB88-vdW against rev-vdW-DF2": {"on_each_member's_sign": {"agree": 2, "disagree": 0}, "on_each_pair's_order": {"agree": 1, "disagree": 0}, "mean_difference": -0.475, "mean_absolute_difference_as_percent_of_the_mean_size": 16.0, "mean_absolute_difference_in_changes_between_members_as_percent_of_their_mean_size": 7.9}, "BEEF-vdW against rev-vdW-DF2": {"on_each_member's_sign": {"agree": 2, "disagree": 0}, "on_each_pair's_order": {"agree": 1, "disagree": 0}, "mean_difference": 0.55, "mean_absolute_difference_as_percent_of_the_mean_size": 18.5, "mean_absolute_difference_in_changes_between_members_as_percent_of_their_mean_size": 2.2}}}, {"quantity": "the change of work function, in eV", "methods_and_checks": ["Plane-wave PAW DFT in VASP 6.6.1, at 0 K with no vibrations. rev-vdW-DF2 relaxed the structures, and r²SCAN+rVV10, optB88-vdW and BEEF-vdW are single points on those. These calculations missed our marks against measured monolayers, as their changes of work function are off by 69 to 87%, mostly too negative, and their energies are unchecked. A second, harder search of 55 random layers found a packing over 0.1 eV lower for 3 of them, by up to 0.3 eV (16%). It moved their changes of work function, which depend strongly on the packing, by about 0.14 eV (12%) on average, and by up to 1.6 eV."], "members": [{"member": "R–COOH → RCOO* + H*", "rev-vdW-DF2": -1.16, "r²SCAN+rVV10": -1.15, "optB88-vdW": -1.15, "BEEF-vdW": -1.08}, {"member": "R–SH → RS* + H*", "rev-vdW-DF2": -0.44, "r²SCAN+rVV10": -0.4, "optB88-vdW": -0.43, "BEEF-vdW": -0.36}], "agreement": {"margin": 0.3, "all methods": {"on_each_member's_sign": {"agree": 2, "disagree": 0}, "on_each_pair's_order": {"agree": 1, "disagree": 0}}, "r²SCAN+rVV10 against rev-vdW-DF2": {"on_each_member's_sign": {"agree": 2, "disagree": 0}, "on_each_pair's_order": {"agree": 1, "disagree": 0}, "mean_difference": 0.025, "mean_absolute_difference_as_percent_of_the_mean_size": 3.1, "mean_absolute_difference_in_changes_between_members_as_percent_of_their_mean_size": 4.2}, "optB88-vdW against rev-vdW-DF2": {"on_each_member's_sign": {"agree": 2, "disagree": 0}, "on_each_pair's_order": {"agree": 1, "disagree": 0}, "mean_difference": 0.01, "mean_absolute_difference_as_percent_of_the_mean_size": 1.3, "mean_absolute_difference_in_changes_between_members_as_percent_of_their_mean_size": 0.0}, "BEEF-vdW against rev-vdW-DF2": {"on_each_member's_sign": {"agree": 2, "disagree": 0}, "on_each_pair's_order": {"agree": 1, "disagree": 0}, "mean_difference": 0.08, "mean_absolute_difference_as_percent_of_the_mean_size": 10.0, "mean_absolute_difference_in_changes_between_members_as_percent_of_their_mean_size": 0.0}}}]}